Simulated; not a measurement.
{"property": "how strain changes a point defect's energies", "host": "wurtzite ZnO", "formula": "ZnO", "defect": "Ag on a site of Zn paired with F on a site of O", "symbol": "Ag_Zn–F_O", "method": "Plane-wave PAW DFT, in a supercell of 300 sites with one k-point at Γ, Gaussian smearing of 0.01 eV and no symmetry, at 0 K and without vibrations, dispersion or spin–orbit coupling. Each charge starts from its own lowest site, structure and spin, which a search of many sites, rebonded shapes and random moves had found in r²SCAN and HSE06, without strain and with an older build. HSE06 relaxed the atoms to 0.005 eV/Å without strain, and to 0.01 at each strain of the series. DD-r²SCAN and r²SCAN each moved the atoms again, without strain. Each method has its own lattice and elastic constants, and its cutoff's middle is 510 eV in HSE06, 570 eV in DD-r²SCAN and 570 eV in r²SCAN. DD-r²SCAN is a dielectric-dependent global hybrid on r²SCAN, whose 23.1% of exact exchange is the inverse of r²SCAN's optical permittivity. Each relaxed cell was searched for lower electronic states, with an open shell's net spin held. A strained one starts from the unstrained structure and magnetic order, so another form may come lower under strain. Dipoles come from the stress less the perfect supercell's, averaged over the defect's own symmetry. Charged formation energies have Kumagai and Oba's correction, with r²SCAN's static permittivity and its slope in the strain. Their dipoles take the band edge's own slope, in place of the program's estimated offset.", "known_error": "Against measurements, and as a share of their mean size, HSE06 missed the volumes of 12 dopants in Si, Ge, GaAs and diamond by 20% on average, the pressure shifts of 16 levels in Si, Ge, GaAs and InP by 19%, and the traceless dipoles of 6 defects in Si and diamond by 26%, with every clear sign right. Most of those levels' shifts are largely the band's own. No other host was checked, and so no oxide or nitride.", "definitions": "Strain and stress are positive in tension. The conventional cell's a lies along x and its b in the plane of x and y, and tensors are listed as xx, yy, zz, yz, xz and xy. The elastic dipole is minus the formation energy's slope in the strain, with the atoms' chemical potentials fixed. The relaxation volume is that energy's slope in the pressure, where 1 Å³ is 6.24 meV/GPa. It's the crystal's change of volume at a fixed number of sites. An atom's listed neighbours are only its nearest, and may leave out bonds that are over about a tenth longer. A charged defect's values depend on where its electrons go, and have the Fermi level tied to the valence band's top unless they name the conduction band. Where a strain splits either edge, dipoles and slopes take its mean, while the series takes the highest valence state and the lowest conduction one. Under biaxial strain the crystal is a film on the named plane with a free face, and under uniaxial stress a bar along the named direction with free sides, both by linear elasticity. Slopes are for the printed orientation under each equivalent plane or direction. The series takes at each sign the one that lowers the energy most, as if the defect could turn. Each charge is oriented and turned by itself, so the difference of two charges' printed slopes needn't be a level's. The values hold only for the printed form and its copies under the host's symmetry. Any form on an unlike site or along an unlike bond (basal instead of along c, or the reverse) wasn't strained, though it can lie close in energy and have slopes of the other sign.", "notes": [], "host_crystal": {"space_group": "P6_3mc", "a_b_c_Å": {"HSE06": [3.249, 3.249, 5.221], "DD-r²SCAN": [3.226, 3.226, 5.176], "r²SCAN": [3.236, 3.236, 5.211]}, "volume_per_atom_Å3": {"HSE06": 11.94, "DD-r²SCAN": 11.66, "r²SCAN": 11.81}, "bulk_modulus_GPa": {"HSE06": 145, "DD-r²SCAN": 158, "r²SCAN": 150}, "elastic_constants_in_HSE06_GPa": {"C11": 213, "C12": 121, "C13": 105, "C33": 219, "C44": 43, "C66": 46}, "band_gap_eV": {"HSE06": 2.52, "DD-r²SCAN": 3.41, "r²SCAN": 1.26}, "gap_under_pressure_meV_per_GPa": {"HSE06": 16.1, "DD-r²SCAN": 15.4, "r²SCAN": 10.3}, "dipole_to_add_per_unit_charge_for_the_conduction_band_in_HSE06_eV": [1.6, 1.6, 3.6, 0.0, 0.0, 0.0]}, "states": [{"charge": 1, "net_spin_μB": 1, "structure_in_HSE06": {"point_group_within_0.04_Å": "m", "in_words": "One Ag has 3 O at 2.06 to 2.15 Å, and lies 0.44 Å from a site of Zn, which in the perfect crystal has 4 neighbours at a mean 1.98 Å. One F has 3 Zn at 2.09 to 2.12 Å, and lies 0.24 Å from a site of O, which in the perfect crystal has 4 neighbours at a mean 1.98 Å. The largest moments, in μB, are 0.42 on Ag, 0.23 on O, 0.13 on O and 0.13 on O.", "nearest_atoms_Å": ["Ag -1.10 0.63 0.30", "F 1.10 -0.63 -0.29", "O -0.66 2.57 -0.24", "O -2.56 -0.72 -0.24", "Zn 0.90 -2.58 0.46", "Zn 2.68 0.51 0.46", "Zn 0.91 -0.52 -2.40", "O -0.77 0.44 2.41"]}, "Bader_charges_and_volumes_in_HSE06": "Ag +0.90 e and 17.3 Å³; F -0.81 e and 13.3 Å³; the perfect host's O -1.31 e and 13.4 Å³; the perfect host's Zn +1.31 e and 10.4 Å³", "elastic_dipole_eV": {"HSE06": [11.5, 13.3, 6.3, 0.3, -0.5, 1.6], "DD-r²SCAN": [11.8, 13.8, 6.4, 0.2, -0.4, 1.7], "r²SCAN": [11.5, 13.1, 7.4, 0.2, -0.4, 1.4]}, "relaxation_volume_Å3": {"HSE06": 11.3, "DD-r²SCAN": 10.6, "r²SCAN": 11.3}, "relaxation_volume_with_the_Fermi_level_at_the_conduction_band_Å3": {"HSE06": 13.9, "DD-r²SCAN": 13.1, "r²SCAN": 12.9}, "slopes_of_the_formation_energy": {"meV_per_%_of_biaxial_strain": {"(0 0 1)": {"HSE06": -187, "DD-r²SCAN": -190, "r²SCAN": -171}}, "meV_per_%_of_strain_under_uniaxial_stress": {"[1 0 0], [0 1 0]": {"HSE06": -39, "DD-r²SCAN": -38, "r²SCAN": -33}, "[1 1 0]": {"HSE06": -80, "DD-r²SCAN": -81, "r²SCAN": -69}}}}, {"charge": 0, "net_spin_μB": 0, "structure_in_HSE06": {"point_group_within_0.1_Å": "m", "in_words": "One Ag has 3 O at 2.23 Å and 1 F at 2.58 Å, and lies 0.25 Å from a site of Zn, which in the perfect crystal has 4 neighbours at a mean 1.98 Å. One F has 3 Zn at 2.07 to 2.11 Å, and lies 0.35 Å from a site of O, which in the perfect crystal has 4 neighbours at a mean 1.98 Å. The host's other largest moves are O by 0.36 Å.", "nearest_atoms_Å": ["Ag -1.05 0.61 0.44", "F 1.05 -0.61 -0.43", "Zn 0.77 -2.50 0.37", "Zn 2.55 0.58 0.37", "Zn 0.76 -0.44 -2.51", "O -0.84 2.65 -0.43", "O -2.71 -0.59 -0.43", "O -0.84 0.49 2.66"]}, "Bader_charges_and_volumes_in_HSE06": "Ag +0.57 e and 19.5 Å³; F -0.81 e and 13.0 Å³", "elastic_dipole_eV": {"HSE06": [10.0, 10.2, 10.0, -0.1, 0.1, 0.1], "DD-r²SCAN": [10.3, 10.4, 10.2, 0.0, 0.1, 0.1], "r²SCAN": [9.7, 9.7, 9.8, -0.1, 0.1, 0.1]}, "relaxation_volume_Å3": {"HSE06": 11.1, "DD-r²SCAN": 10.4, "r²SCAN": 10.4}, "slopes_of_the_formation_energy": {"meV_per_%_of_biaxial_strain": {"(0 0 1)": {"HSE06": -106, "DD-r²SCAN": -102, "r²SCAN": -94}}, "meV_per_%_of_strain_under_uniaxial_stress": {"[1 0 0], [0 1 0]": {"HSE06": -29, "DD-r²SCAN": -27, "r²SCAN": -24}, "[1 1 0]": {"HSE06": -32, "DD-r²SCAN": -29, "r²SCAN": -26}}}}], "levels": [{"transition": "(+1/0)", "above_the_valence_band_eV": {"HSE06": 0.75, "DD-r²SCAN": 1.12, "r²SCAN": 0.11}, "growth_of_its_distance_from_the_valence_band_meV_per_GPa": {"HSE06": -2, "DD-r²SCAN": -1, "r²SCAN": -6}, "growth_of_its_distance_from_the_conduction_band_meV_per_GPa": {"HSE06": 18, "DD-r²SCAN": 17, "r²SCAN": 16}}], "agreement_of_the_methods": "Each of the defect's volumes and slopes has 3 methods. Of the 11 that aren't close to zero, they agree on every sign, and their range is a median 11% of the largest size. They agree on the order of the charges' volumes.", "series_in_HSE06": {"hydrostatic_pressure": {"volume_change_%": [-1.5, 0.0, 1.5], "pressure_GPa": [2.25, 0.0, -2.1], "band_gap_eV": [2.559, 2.524, 2.489], "charge_+1": {"change_in_formation_energy_meV": [154, 0, -153], "the_same_at_the_conduction_band_meV": [189, 0, -188], "mean_distance_from_Ag_to_its_3_nearest_O_Å": [2.08, 2.088, 2.096], "mean_distance_from_F_to_its_3_nearest_Zn_Å": [2.091, 2.104, 2.117]}, "charge_0": {"change_in_formation_energy_meV": [152, 0, -150], "mean_distance_from_Ag_to_its_3_nearest_O_Å": [2.221, 2.23, 2.24], "mean_distance_from_F_to_its_3_nearest_Zn_Å": [2.072, 2.086, 2.098]}, "(+1/0)_above_the_valence_band_eV": [0.751, 0.754, 0.757]}, "biaxial_strain_on_(0 0 1)": {"strain_%": [-2.0, -1.0, 0.0, 1.0, 2.0], "stress_GPa": [-4.88, -2.39, 0.0, 2.27, 4.43], "volume_change_per_unit_strain": 1.04, "band_gap_eV": [2.508, 2.519, 2.524, 2.523, 2.516], "rise_of_the_valence_top_beyond_its_mean_slope_meV": [2, 1, 0, 1, 3], "charge_+1": {"change_in_formation_energy_meV": [360, 184, 0, -191, -386], "the_same_at_the_conduction_band_meV": [344, 179, 0, -192, -394], "mean_distance_from_Ag_to_its_3_nearest_O_Å": [2.081, 2.084, 2.088, 2.093, 2.098], "mean_distance_from_F_to_its_3_nearest_Zn_Å": [2.092, 2.098, 2.104, 2.11, 2.117]}, "charge_0": {"change_in_formation_energy_meV": [178, 98, 0, -112, -236], "mean_distance_from_Ag_to_its_3_nearest_O_Å": [2.215, 2.222, 2.23, 2.238, 2.246], "mean_distance_from_F_to_its_3_nearest_Zn_Å": [2.072, 2.078, 2.086, 2.094, 2.102]}, "(+1/0)_above_the_valence_band_eV": [0.572, 0.668, 0.754, 0.833, 0.904]}, "uniaxial_stress_along_[1 0 0]_unless_another_is_named": {"strain_%": [-1.0, 0.0, 1.0], "stress_GPa": [-1.33, 0.0, 1.3], "volume_change_per_unit_strain": 0.29, "band_gap_eV": [2.506, 2.524, 2.507], "rise_of_the_valence_top_beyond_its_mean_slope_meV": [17, 0, 16], "charge_+1": {"direction": ["[1 0 0]", null, "[1 1 0]"], "change_in_formation_energy_meV": [55, 0, -64], "the_same_at_the_conduction_band_meV": [37, 0, -81], "mean_distance_from_Ag_to_its_3_nearest_O_Å": [2.087, 2.088, 2.09], "mean_distance_from_F_to_its_3_nearest_Zn_Å": [2.104, 2.104, 2.108]}, "charge_0": {"direction": ["[1 0 0]", null, "[1 1 0]"], "change_in_formation_energy_meV": [26, 0, -35], "mean_distance_from_Ag_to_its_3_nearest_O_Å": [2.228, 2.23, 2.232], "mean_distance_from_F_to_its_3_nearest_Zn_Å": [2.085, 2.086, 2.09]}, "(+1/0)_above_the_valence_band_eV": [0.725, 0.754, 0.784]}}, "run_times": ["HSE06 relaxation and search for lower states of the perfect supercell, in the DFT code (300 atoms): 42 s on one H200.", "HSE06 relaxation and search for lower states, in the DFT code, 2 runs (300 atoms): 57 to 62 s each on one H100.", "HSE06 relaxations and searches for lower states under strain of the perfect supercell, in the DFT code, 4 runs (300 atoms): 83 to 149 s each on one H200.", "HSE06 relaxations and searches for lower states under strain, in the DFT code, 2 runs (300 atoms): 373 to 391 s each on one H100.", "DD-r²SCAN relaxation and search for lower states of the perfect supercell, in the DFT code (300 atoms): 66 s on one H200.", "DD-r²SCAN relaxation and search for lower states, in the DFT code, 2 runs (300 atoms): 90 to 92 s each on one H100.", "r²SCAN relaxation and search for lower states of the perfect supercell, in the DFT code (300 atoms): 86 s on 32 vCPUs (AMD EPYC).", "r²SCAN relaxation and search for lower states, in the DFT code, 2 runs (300 atoms): 234 to 315 s each on 32 vCPUs (AMD EPYC 9755)."]}